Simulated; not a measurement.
{"formula": "Cu3Bi", "space_group": "Pm-3m", "property": "orbital make-up of the electronic states", "method": {"name": "r²SCAN, with Löwdin's projections of the states", "program": "our DFT code", "known_error": "In our tests on 61 crystals, our DFT code and VASP agreed within 0.05 eV on a centre and 1 point on a share nine times in ten, but another choice of orbitals often changes a share by 10 to 60% of itself, and typically moves a centre by 0.1 eV, or by 0.3 for an early metal's d and 0.7 for a metal's p."}, "notes": ["Our DFT code projects the states on free atoms' orbitals, made orthogonal by Löwdin's method, and our own script averages over energy, so counts and shares are approximate.", "A shell's centre is the mean energy of the middle 80% of its filled states, over all its element's atoms, and its marks are the means around their 10% and 90% points. Its count includes its share of the bonds, so a formally empty shell has one too.", "Energies are from the Fermi level, and states are counted down to −12 eV, or −17 for Bi 6s and Bi 6p. A shell may have gaps between its marks, so its centre is a mean and needn't be a level. Weight in a distant band can pull a mark far out, and the centre too.", "Densities of states are of both spins, and are converged to about 5%, except beside narrow peaks and in dips. Those at the Fermi level are averaged over about 0.1 eV, so beside a steep edge they take in its tail.", "The rest of the states lies in shells that aren't named, such as most elements' outer s, or in no orbital, as between the atoms. Most metals' empty p shells aren't projected on, so their neighbours' counts and shares take in part of that weight.", "These states are calculated without spin–orbit coupling, which would split Bi 6p."], "caution": "The crystal's structure or ground state is in some doubt; see the notes after the results.", "values": {"filled_shells": {"Cu 3d": {"electrons_per_atom": 9.8, "centre_eV": -3.12, "lower_mark_eV": -4.2, "upper_mark_eV": -2.2}, "Bi 6s": {"electrons_per_atom": 1.8, "centre_eV": -11.46, "lower_mark_eV": -13.1, "upper_mark_eV": -3.4}, "Bi 6p": {"electrons_per_atom": 3.9, "centre_eV": -4.18, "lower_mark_eV": -6.8, "upper_mark_eV": -0.8}}, "states_at_the_fermi_level_per_eV_per_atom": 0.28, "mean_states_per_eV_per_atom_in_ranges_from_the_fermi_level": {"−1.5 to 0 eV": 0.38, "−0.3 to 0 eV": 0.29, "0 to 0.3 eV": 0.27, "0 to 1.5 eV": 0.26}, "shares_at_the_fermi_level_percent": {"Bi 6p": 42, "Cu 3d": 23, "Bi 6s": 3, "the rest": 31}, "states_at_the_fermi_level_per_eV_per_atom_of_its_element": {"Cu 3d": 0.088, "Bi 6s": 0.04, "Bi 6p": 0.47}}, "structure": {"cell": {"a": 3.968}, "sites": [["Cu", "3c", 0, 0.5, 0.5], ["Bi", "1a", 0, 0, 0]], "relaxed_in": "r²SCAN", "starting_structure": "a guess, made by putting other elements into a known structure and scaling its cell"}, "ground_state": {"method": "r²SCAN", "program": "our DFT code", "energy_above_hull_meV_per_atom": 296, "magnetic_order": "none"}, "notes_on_the_results": {"notes": ["Within 1.5 eV of the Fermi level the density of states, per eV and atom and averaged over about 0.1 eV, is highest (0.64) at the lower end of that range. Within 1.5 eV of the Fermi level it is lowest (0.21) at +0.70 eV.", "The remaining notes are on the crystal's structure and ground state.", "Another structure of this formula, one built by analogy with a form of Cu₃P, in space group P-3m1, lies 182 meV per atom below the crystal."]}, "run_times": {"this_property": ["Our DFT code, r²SCAN single point with density of states (4 atoms, 9×9×9 k-mesh, 17×17×17 k-mesh for the density of states): 9 s on 4 vCPUs (AMD EPYC)."]}}